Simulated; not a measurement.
{"formula": "Sr4Sb2O", "space_group": "I4/mmm", "property": "Pockels effect", "method": {"name": "the symmetry of the structure as r²SCAN+rVV10 relaxed it, within 0.03 Å", "program": "dft", "known_error": "It is exact for that structure, but the relaxation can lose a weak distortion, and can't find one that the starting structure's symmetry forbids."}, "notes": ["The values leave out spin–orbit coupling.", "The remaining notes are on the crystal's structure and ground state.", "The gap in r²SCAN+rVV10 is typically 20 to 30% too narrow, by our tests.", "With spin–orbit coupling a gap in r²SCAN+rVV10 is usually too narrow, so it needn't be nearer the real one than the gap without."], "values": {"largest_r_pm_per_V": 0.0, "largest_n3r_pm_per_V": 0.0, "largest_n3r_over_the_permittivity_along_the_field_pm_per_V": 0.0}, "structure": {"cell": {"a": 4.957, "c": 17.214}, "sites": [["Sr", "4c", 0, 0.5, 0], ["Sr", "4e", 0, 0, 0.1682], ["Sb", "4e", 0, 0, 0.362], ["O", "2a", 0, 0, 0]], "relaxed_in": "r²SCAN+rVV10", "starting_structure": "a guess, made by putting other elements into another crystal's structure, and relaxing or resizing it with learned potentials"}, "ground_state": {"method": "r²SCAN+rVV10", "program": "dft", "energy_above_hull_meV_per_atom": 0, "magnetic_order": "none"}, "notes_on_the_results": {"notes": ["It is zero, since the crystal has an inversion centre.", "The remaining notes are on the crystal's structure and ground state.", "The crystal's relaxation began in space group I4mm with 7 atoms in the primitive cell, and ended within 0.03 Å of the higher symmetry of space group I4/mmm."]}}